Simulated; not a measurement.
{"formula": "Ac3O4At", "space_group": "P4/mmm", "property": "band gap", "method": {"name": "HSE06, without phonons or spin–orbit coupling, but for the values that name the coupling", "program": "dft", "known_error": "We have no test against measurement on compounds of Po or At, and in our tests on 56 of Tl, Pb or Bi, HSE06 without spin–orbit coupling missed the measured gap by 0.5 eV on average, and was usually too wide."}, "notes": ["HSE06's band edges were sought on its k-mesh, at points where the ground state's bands lie at or near their edges, and where its own levels pointed to a narrower gap. So a place that symmetry doesn't fix is usually taken from those bands, and is only rough.", "The change that spin–orbit coupling makes to the gap is from HSE06 made self-consistent with it.", "In our tests on 16 gaps under 4 eV, HSE06 with the coupling was 0.2 eV narrower than measured on average, and it can be 1 eV narrower in an ionic crystal.", "Coordinates of k are in the reciprocal axes of the conventional cell.", "The remaining notes are on the crystal's structure and ground state.", "Nearly all the compounds of At from which the hull is built are copies of like elements' compounds, so a missing competing phase is likelier than usual.", "Spin–orbit coupling, left out unless a result names it, is strong in At. In our r²SCAN tests it raised four astatides' formation energies by 0.2 eV per At atom, lowered KAtF₄'s by as much, and narrowed the astatides' gaps by up to 0.9 eV."], "values": {"band_gap_eV": 3.5, "gap_type": "indirect", "valence_top_at": "near k = (0.31, 0.31, 0.25)", "conduction_bottom_at": "Γ", "least_direct_gap_eV": 3.66, "least_direct_gap_at": "Γ", "band_gap_with_spin_orbit_eV": 2.84, "least_direct_gap_with_spin_orbit_eV": 2.89}, "structure": {"cell": {"a": 4.289, "c": 10.311}, "sites": [["Ac", "1a", 0, 0, 0], ["Ac", "2h", 0.5, 0.5, 0.2523], ["O", "4i", 0, 0.5, 0.1491], ["At", "1b", 0, 0, 0.5]], "relaxed_in": "r²SCAN", "starting_structure": "a guess, made by putting other elements into another crystal's structure, with its cell estimated from like compounds, by learned potentials and a fit to DFT's volumes"}, "ground_state": {"method": "r²SCAN", "program": "dft", "energy_above_hull_meV_per_atom": 0, "band_gap_eV": 2.94, "band_gap_with_spin_orbit_eV": 2.61, "magnetic_order": "none"}, "run_times": {"this_property": ["HSE06 single point with band energies, 2 runs (8 atoms): 10 s (64 k-points, bands at 1 k-point) and 14 s (18 k-points, bands at 2 k-points) on 16 vCPUs.", "HSE06+SOC single point with band energies (8 atoms, 18 k-points, bands at 2 k-points): 5.5 min on 32 vCPUs (Intel Xeon).", "Together these used 3.1 vCPU-hours."]}}